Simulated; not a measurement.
{"formula": "Bi2CmO4Cl", "space_group": "P4/mmm", "property": "magnetic ordering temperature, exchange couplings and magnons", "method": {"name": "r²SCAN fit to collinear orders' energies, with a classical Monte Carlo", "program": "The DFT code and UppASD 6.0.2", "known_error": "Our tests had too few crystals with such spins to give its error."}, "notes": ["The couplings are from the energies of collinear orders, with the relaxed crystal held. 14 runs were made, in cells of up to 32 atoms. The k-meshes have 32 to 72 points.", "The Curie–Weiss temperature is much rougher than an ordering temperature, and can have the wrong sign where couplings compete.", "With the same couplings, quantum spins S would have mean-field and Curie–Weiss temperatures (S + 1)/S times as large as these classical ones.", "The remaining notes are on the crystal's structure and ground state.", "Nearly all the compounds of Cm from which the hull is built are copies of like elements' compounds, so a missing competing phase is likelier than usual.", "The ground state's two gaps alone don't show whether spin–orbit coupling has inverted the bands.", "With spin–orbit coupling a gap in r²SCAN is usually too narrow, unless the bands are inverted, so it needn't be nearer the real one than the gap without.", "r²SCAN can choose the wrong magnetic order, or give one to a crystal that really has none."], "caution": "Some of these results are doubtful; see the notes after them.", "values": {"neel_temperature_K": null}, "structure": {"cell": {"a": 3.912, "c": 9.087}, "sites": [["Bi", "2g", 0, 0, 0.2807], ["Cm", "1c", 0.5, 0.5, 0], ["O", "4i", 0, 0.5, 0.161], ["Cl", "1d", 0.5, 0.5, 0.5]], "relaxed_in": "r²SCAN", "starting_structure": "a guess, made by putting other elements into another crystal's structure, with its cell estimated from like compounds, by learned potentials and a fit to DFT's volumes"}, "ground_state": {"method": "r²SCAN", "program": "dft", "energy_above_hull_meV_per_atom": 0, "magnetic_order": "antiferromagnetic"}, "notes_on_the_results": {"notes": ["Because of the f moments of Cm, none of the figures below is given as a value.", "They are fitted to E = −Σ J e·e over pairs of unit vectors, so a positive J favours parallel spins. There are 4 couplings, out to 9.1 Å, which take in those of longer bonds. Of the couplings, 1 is too small to tell from none, and taken as none. The fit misses the energies by 0.02 meV per spin, where those energies span 8.5 meV per spin. The spins are Cm 7.0 μB, by the orders' net moments. Spin–orbit coupling is left out, and the functional describes the f moments of Cm badly, so what follows may be far from the truth.", "The chief couplings in meV, each with the first atom's number of such neighbours and how their spins lie: Cm–Cm −2.11 (4 at 3.91 Å, opposed), −0.33 (4 at 5.53 Å, parallel), −0.01 (2 at 9.09 Å, opposed).", "All of one atom's couplings add up to: Cm +7.14 meV. In such a sum each counts as positive where it favours this order. In the model, parallel spins lie 8.5 meV per spin above this order, with the structure held.", "In the model this order is stable against every small turn, so no spiral, canting or other order lies lower.", "In a classical Monte Carlo (UppASD) it orders at 12 K, against 28 K in mean field. In one direction its order has next to no stiffness, since its layers or chains are hardly coupled or since couplings cancel, and a lone layer or chain of such spins never quite orders. So the Monte Carlo's figure is only an estimate: the temperature at which the order spreads across the finite sample that was simulated, or across one of its layers. Whether and where the real crystal orders would depend on its anisotropy and on quantum fluctuations, which are left out. The Curie–Weiss temperature is −38 K for these classical spins.", "Magnons, by UppASD's linear spin-wave theory without anisotropy: their band is 2.0 meV wide, and long waves travel at 0.84 km/s in the fastest direction and 0.19 in the slowest.", "The remaining notes are on the crystal's structure and ground state.", "In r²SCAN, a gap as narrow as this crystal's is often half the real one, or less."]}, "run_times": {"this_property": ["r²SCAN single point, 10 runs (16 atoms, spin-polarised): from 48 s to 1.7 min (both of those: 64 k-points) on 4 vCPUs (Intel Xeon), summing to 11 min.", "r²SCAN single point, 4 runs (32 atoms, 32 k-points, spin-polarised): 43 s to 2.3 min each on 16 vCPUs (Intel Xeon), summing to 6.0 min.", "UppASD, classical Heisenberg Monte Carlo temperature scan with the model's ground state and spin waves (2 spins and 10 couplings per cell, supercells of some thousands of spins): 27 s on 16 vCPUs (AMD EPYC).", "Together these used 2.4 vCPU-hours."]}}